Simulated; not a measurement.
{"reaction": "Cu(dmap)2 + CH3 → Cu(CH3N(CH3)CH2C(CH3)O)(dmap) + CH4", "what": "Abstraction in the gas: CH3 takes H from C.", "abbreviations": {"dmap": "1-dimethylamino-2-propoxide, C5H12NO"}, "about": "One reaction of two uncharged molecules in the gas. The first is a precursor for atomic layer or chemical vapour deposition, a fragment of one or the product of its earlier exchanges, and the other a co-reactant, etchant, by-product or radical that it may meet. Such reactions run where doses overlap, and are only analogues of those on a surface. The reaction was listed by rule, so the same pair may react faster in another way, and its molecules may never have been made. Each is taken as a monomer, though some, such as BH3 and many of Al's, dimerise. Formulas show which atoms are joined, and no multiple bonds.", "method": {"program": "PySCF 2.15.1, in Gaussian basis sets with density fitting. Elements beyond Kr have scalar-relativistic core potentials, and lighter ones no relativity.", "search": "The learned potential OrbMol-v2 searched each molecule's shapes, conformers and spins. It sought the path from random guesses with the bonds half made, and by drawing the free molecules together, and followed each saddle down on both sides. Isomers of one complex are taken to interconvert freely.", "structures": "The lowest few forms of each molecule and the lowest path's saddles were relaxed in ωB97X-D3(BJ), in def2-TZVP with def2-SVP on C and H. So were that path's intermediates, and the reactants' complex and the deepest one where the potential binds them by over 34 kJ/mol, in one whole spin. That functional also gave the harmonic vibrations (by finite differences), the dipoles, the Mayer bond orders and the Hirshfeld charges, whose free atoms are spherical, spin-restricted Hartree–Fock ones.", "energies": "Single points on those structures in def2-TZVPD, with no counterpoise correction. ωB97M-V is the main method, and each molecule has the spin that is lowest in it. Open shells are unrestricted, and so is a singlet saddle, pair's complex or molecule with a partly filled d shell, where ωB97X-D3(BJ) finds that lower. Those states were tested for stability only in that functional, from which the others start. The d⁰ molecules of Cr, Ru and Os were tested too, unless a doubt says otherwise, but are taken as open shells only where all four functionals prefer that by 8 kJ/mol or more, since exact exchange favours it. Other singlet molecules are restricted and untested. r²SCAN has no exact exchange, and usually puts barriers too low. Spin–orbit coupling is left out, but for the levels of free O, OH and halogen atoms, which are from separate first-order PBE0 runs in our DFT code.", "thermal_terms": "Ideal gases at 1 bar, of rigid rotors with unscaled harmonic vibrations, each in one conformer. The entropy of modes under about 100 cm⁻¹ is damped by Grimme's formula. All the methods share these terms.", "rates": "Transition-state theory from the free reactants over each saddle, with Eckart's tunnelling. That is in series with their meeting, as hard spheres 5 Å across, and with the products' parting, by detailed balance with such a meeting (or for a single product, with its falling apart at kT/h). They're forward rates, in the limit of high pressure, with any complex in a steady state. An error of 10 kJ/mol changes one eightfold at 300 °C. The shared entropies' error can be tenfold too, and isn't in the spread."}, "known_errors": ["Against measurements on small molecules, ωB97M-V missed three of our five marks. Its reaction enthalpies are off by 7 kJ/mol on average (8%) in 27 cases with no transition metal, which passed, and by 20 (24%) in 14 with one, which missed. Its 16 rates of abstraction are off threefold on average, which passed. Its 12 other rates are off twentyfold, and their changes between like cases by 106%, which missed. The worst are its only two of transition metals: Ti(NMe2)4 with NH3 is ten million times too slow, for no known reason, and Fe(CO)4 with H2, which changes spin, 20,000 times too fast. Its 20 activation energies are off by 7 kJ/mol (42%), which missed. In that order CCSD(T), which lacks that Ti case, is off by 6%, 16%, elevenfold, eightfold and 21%. Four more cases have no calculated rate. Nearly all the rates are of silanes and germanes, and none is of Mo, W, Ru, Rh or Ir, nor of an exchange between centres, a silylation, an addition to an oxo or a transfer of O.", "In 47 random cases with a rate, most of them small, a separate search from other random starts gave one over ten times higher in 1 (2%), by 300,000 times, and over ten times lower in 2.", "DFT refines only the potential's lowest saddle for a stage, unless that fails. "], "molecules": {"Cu(dmap)2": {"spin": "doublet", "reacting_bonds": ["C–H 1.12 Å, order 0.91"], "charges_e": ["Cu +0.57", "C -0.01"], "dipole_D": 0.18, "symmetry_number": 2}, "CH3": {"spin": "doublet", "dipole_D": 0.0, "symmetry_number": 6}, "Cu(CH3N(CH3)CH2C(CH3)O)(dmap)": {"spin": "singlet", "charges_e": ["Cu +0.27"], "dipole_D": 3.3, "symmetry_number": 1}, "CH4": {"spin": "singlet", "reacting_bonds": ["C–H 1.10 Å, order 1.00"], "dipole_D": 0.0, "symmetry_number": 12}}, "reaction_enthalpy_at_298_K_kJ_mol": {"ωB97M-V": -168.1, "PW6B95-D3(BJ)": -165.0, "PBE0-D3(BJ)": -141.8, "r²SCAN-D4": -120.9, "range": "47.2 kJ/mol, 32% of their mean size", "signs": "agree"}, "of_which_zero_point_kJ_mol": 3.4, "reaction_entropy_at_298_K_J_mol_K": 8.2, "ωB97M-V_reaction_free_energy_at_1_bar_kJ_mol": {"100 °C": -170.8, "200 °C": -170.9, "300 °C": -170.9, "400 °C": -170.7}, "paths": [{"whole_spin": "singlet", "tries": 104, "path": "The lowest found. A lower one may exist.", "stages": [{"saddle_between": "the reactants' complex and the products' complex, by descents in DFT", "imaginary_mode_cm-1": "1079i", "enthalpy_over_the_free_reactants_at_298_K_kJ_mol": {"ωB97M-V": 21.2, "PW6B95-D3(BJ)": 10.1, "PBE0-D3(BJ)": 4.5, "r²SCAN-D4": 3.3, "range": "17.9 kJ/mol, 183% of their mean size", "signs": "agree"}, "of_which_zero_point_kJ_mol": -2.6, "entropy_at_298_K_J_mol_K": -139.8, "parting": ["C–H 1.24 Å, order 0.60"], "forming": ["C–H 1.54 Å, order 0.41"], "charge_on_the_first_reactants_atoms_e": 0.06, "spin_on_them": 0.6, "structure_Å": "Cu 0.00 0.00 0.00; C -0.60 0.62 -4.01; H 0.10 0.49 -4.86; H -0.85 1.69 -3.92; H -1.52 0.07 -4.24; C 0.00 0.10 -2.71; H 0.23 -1.09 -2.95; O -0.87 0.18 -1.66; C 1.33 0.78 -2.36; H 1.15 1.87 -2.35; H 2.12 0.57 -3.11; N 1.76 0.38 -1.01; C 2.49 -0.90 -1.01; H 2.67 -1.20 0.03; H 1.89 -1.66 -1.52; H 3.45 -0.79 -1.55; C 2.55 1.41 -0.33; H 1.98 2.35 -0.30; H 2.74 1.08 0.70; H 3.50 1.59 -0.86; C 0.55 -0.38 4.02; H 0.50 0.72 4.13; H 1.60 -0.68 4.16; H -0.06 -0.84 4.82; C 0.08 -0.79 2.63; H 0.14 -1.90 2.57; O 0.88 -0.20 1.64; C -1.38 -0.37 2.41; H -1.48 0.70 2.65; H -2.09 -0.94 3.05; N -1.73 -0.53 0.98; C -1.96 -1.93 0.61; H -1.08 -2.54 0.87; H -2.84 -2.34 1.13; H -2.11 -1.98 -0.48; C -2.88 0.30 0.59; H -3.80 -0.03 1.11; H -2.68 1.35 0.85; H -3.01 0.22 -0.50; C 0.23 -2.60 -3.26; H -0.01 -3.03 -2.28; H -0.58 -2.67 -4.00; H 1.22 -2.86 -3.65"}], "lowest_complexes_found": [{"what": "the reactants' complex", "enthalpy_over_the_free_reactants_at_298_K_kJ_mol": {"ωB97M-V": -42.5, "PW6B95-D3(BJ)": -48.6, "PBE0-D3(BJ)": -45.0, "r²SCAN-D4": -72.5, "range": "30.0 kJ/mol, 58% of their mean size", "signs": "agree"}, "entropy_at_298_K_J_mol_K": -160.1, "parting": ["C–H 1.11 Å, order 0.89"], "forming": ["C–H 2.93 Å, order 0.00"], "other_bonds_between_the_two": ["Cu–C 1.91 Å, order 0.99"], "charge_on_the_first_reactants_atoms_e": 0.08}]}], "rates": {"°C": [100, 200, 300, 400], "log10_rate_constant_cm3_per_molecule_and_s": {"ωB97M-V": [-16.4, -15.8, -15.3, -14.9], "PW6B95-D3(BJ)": [-14.9, -14.6, -14.3, -14.1], "PBE0-D3(BJ)": [-14.2, -14.0, -13.8, -13.7], "r²SCAN-D4": [-14.0, -13.9, -13.7, -13.6], "range": [2.4, 1.9, 1.6, 1.3]}, "ωB97M-V_log10_chance_per_collision": [-7.2, -6.6, -6.2, -5.8], "ωB97M-V_limited_at_300_°C_by": "a saddle", "ωB97M-V_tunnelling_factor_at_the_highest_saddle": [2.1, 1.6, 1.4, 1.2]}, "doubts": ["Some of these results are doubtful; see the notes after them."], "notes_on_the_results": {"doubts": ["The singlet saddle mixes spins (⟨S²⟩ is 1.01 in ωB97M-V, for 0), so one determinant describes it poorly, and nothing was projected out."]}, "run_times": ["search over shapes, conformers and spins, with the learned potential OrbMol-v2, 2 runs (38 to 39 atoms): 197 to 395 s each on 16 vCPUs (AMD EPYC).", "ωB97X-D3(BJ) relaxations and vibrations, and single points in four functionals, in PySCF (39 atoms): 6,426 s on 32 vCPUs (AMD EPYC).", "search over shapes, conformers and spins, with the learned potential OrbMol-v2, 2 runs (4 to 5 atoms): 9 to 13 s each on 4 vCPUs (AMD EPYC, Intel Xeon).", "ωB97X-D3(BJ) relaxations and vibrations, and single points in four functionals, in PySCF, 2 runs (4 to 5 atoms): 15 to 17 s each on 4 vCPUs (AMD EPYC).", "ωB97X-D3(BJ) relaxations and vibrations, and single points in four functionals, in PySCF (38 atoms): 10,196 s on 16 vCPUs (AMD EPYC).", "search for a reaction's path, with the learned potential OrbMol-v2 (43 atoms): 5,250 s on 16 vCPUs (AMD EPYC).", "ωB97X-D3(BJ) saddle search and vibrations, and single points in four functionals, in PySCF (43 atoms): 24,188 s on 32 vCPUs (AMD EPYC).", "ωB97X-D3(BJ) relaxation of a complex, its vibrations, and single points in four functionals, in PySCF (43 atoms): 7,897 s on 32 vCPUs (Intel Xeon)."]}